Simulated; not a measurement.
{"formula": "Pa8TiS17", "space_group": "C2/m", "property": "orbital make-up of the electronic states", "method": {"name": "r²SCAN, with Löwdin's projections of the states", "program": "our DFT code", "known_error": "In our tests on 61 crystals, our DFT code and VASP agreed within 0.05 eV on a centre and 1 point on a share nine times in ten, but another choice of orbitals often changes a share by 10 to 60% of itself, and typically moves a centre by 0.1 eV, or by 0.3 for an early metal's d and 0.7 for a metal's p."}, "notes": ["Our DFT code projects the states on free atoms' orbitals, made orthogonal by Löwdin's method, and our own script averages over energy, so counts and shares are approximate.", "A shell's centre is the mean energy of the middle 80% of its filled states, over all its element's atoms, and its marks are the means around their 10% and 90% points. Its count includes its share of the bonds, so a formally empty shell has one too.", "Energies are from the Fermi level, and states are counted down to −12 eV, or −17 for Pa 6d, Ti 3d and S 3p. A shell may have gaps between its marks, so its centre is a mean and needn't be a level. Weight in a distant band can pull a mark far out, and the centre too.", "In reality the 5f states of Pa are much changed by spin–orbit coupling and by correlation, which are left out, so their figures are only a rough guide.", "Densities of states are of both spins, and are converged to about 5%, except beside narrow peaks and in dips. Those at the Fermi level are averaged over about 0.1 eV, so beside a steep edge they take in its tail.", "The rest of the states lies in shells that aren't named, such as most elements' outer s, or in no orbital, as between the atoms. Most metals' empty p shells aren't projected on, so their neighbours' counts and shares take in part of that weight.", "The d shell of Pa is wide enough to take in part of the neighbours' states, so its weight in the filled states and at the Fermi level can be too high.", "The remaining notes are on the crystal's structure and ground state.", "Few compounds of Pa have been made, so a missing competing phase is likelier than usual.", "A partly filled 5f shell has several states in r²SCAN, and a calculation can end in one that is up to 0.1 eV per atom above the lowest, with another gap and another ranking of the magnetic orders.", "r²SCAN puts the filled 5f levels of protactinium too high and the empty ones too low, which can close a gap, and then makes its magnetic order unreliable.", "Without a U, r²SCAN can turn an insulating sulfide or selenide with moments into a metal, as r²SCAN did GaV₄S₈ in our tests, though most such metals had no gap in HSE06 either.", "r²SCAN can give a metal moments that are too large, or that the real one lacks, and can choose the wrong order."], "caution": "The crystal's structure or ground state is in some doubt; see the notes after the results.", "values": {"filled_shells": {"Pa 6d": {"electrons_per_atom": 2.4, "centre_eV": null, "lower_mark_eV": null, "upper_mark_eV": -2.7}, "Pa 5f": {"electrons_per_atom": 1.8, "centre_eV": -1.55, "lower_mark_eV": -4.3, "upper_mark_eV": -0.2}, "Ti 3d": {"electrons_per_atom": 2.7, "centre_eV": -3.04, "lower_mark_eV": null, "upper_mark_eV": -0.3}, "S 3p": {"electrons_per_atom": 4.4, "centre_eV": -4.04, "lower_mark_eV": -5.8, "upper_mark_eV": -2.5}}, "states_at_the_fermi_level_per_eV_per_atom": 0.33, "mean_states_per_eV_per_atom_in_ranges_from_the_fermi_level": {"−1.5 to 0 eV": 0.26, "−0.3 to 0 eV": 0.79, "0 to 0.3 eV": 0.63, "0 to 1.5 eV": 2.21}, "shares_at_the_fermi_level_percent": {"Pa 5f": 75, "Pa 6d": 10, "Ti 3d": 9, "S 3p": 3, "the rest": 2}, "states_at_the_fermi_level_per_eV_per_atom_of_its_element": {"Pa 6d": 0.11, "Pa 5f": 0.8, "Ti 3d": 0.79, "S 3p": 0.016}}, "structure": {"cell": {"a": 13.366, "b": 8.499, "c": 10.469, "beta": 100.99}, "sites": [["Pa", "4i", 0.2031, 0, 0.459], ["Pa", "4i", 0.316, 0, 0.9827], ["Pa", "8j", 0.0588, 0.2419, 0.702], ["Ti", "2a", 0, 0, 0], ["S", "2c", 0, 0, 0.5], ["S", "4i", 0.0605, 0, 0.2301], ["S", "4i", 0.212, 0, 0.7244], ["S", "4i", 0.3028, 0, 0.2472], ["S", "4i", 0.4817, 0, 0.8329], ["S", "8j", 0.1277, 0.3045, 0.466], ["S", "8j", 0.1325, 0.1918, 0.9712]], "relaxed_in": "r²SCAN", "starting_structure": "a guess, made by putting other elements into another crystal's structure, and relaxing or resizing it with learned potentials"}, "ground_state": {"method": "r²SCAN", "program": "our DFT code", "energy_above_hull_meV_per_atom": 0, "magnetic_order": "ferromagnetic"}, "notes_on_the_results": {"notes": ["Part of Pa 6d lies far down, among the s bands, which pull its lower mark down to −13.7 eV, and can pull its centre too, which comes out at −5.95 eV, so neither is given as a value.", "Part of Ti 3d lies far down, among the s bands, which pull its lower mark down to −7.6 eV, so that isn't given as a value.", "Within 1.5 eV of the Fermi level the density of states, per eV and atom and averaged over about 0.1 eV, is highest (3.50) at +1.20 eV. Unaveraged, it is under 0.002, as in a gap or a very light band, from about −1.53 to −0.58 eV.", "The remaining notes are on the crystal's structure and ground state.", "The ground state's moments on protactinium are the spins alone, without the orbital moments that spin–orbit coupling brings. The real moments on protactinium, and their order, may be quite different, or they may vanish.", "Spin–orbit coupling takes the ground state's density of states at the Fermi level from 0.33 to 0.65 per eV per atom. So large a change may come from a sharp peak, and is then unreliable."]}, "run_times": {"this_property": ["Our DFT code, r²SCAN single point with density of states (26 atoms, 100 k-points, 567-point k-mesh for the density of states, spin-polarised): 4.5 min on 16 vCPUs (AMD EPYC)."]}}